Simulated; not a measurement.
{"formula": "Pt2As2O7", "space_group": "Fd-3m", "property": "elastic stiffness", "method": {"name": "r²SCAN, from the stresses under strains of about 1% with the atoms relaxed, at 0 K", "program": "dft", "known_error": "In our tests of r²SCAN on semiconductors and insulators without moments, the bulk modulus was typically 6% from the measured one (167 crystals), and the shear modulus 4%, mostly too high (57)."}, "notes": ["The constants are the independent ones, in Voigt's notation.", "The first three moduli are a polycrystal's, as Hill's means of Reuss's and Voigt's bounds, and they give the sound speeds and the Debye temperature. The hydrostatic bulk modulus is a single crystal's, in the limit of zero pressure. The minimum conductivity is Cahill's estimate of what vibrations alone would carry in the same solid fully disordered, at high temperature, and isn't the crystal's.", "An elastically stable crystal can still have unstable vibrations.", "The values leave out spin–orbit coupling.", "The remaining notes are on the crystal's structure and ground state.", "In our tests on compounds of Rh, Ir, Pd, Pt or Au with oxygen or a halogen, the gap in r²SCAN was typically 30 to 50% narrower than HSE06's, which may itself be too wide.", "With spin–orbit coupling a gap in r²SCAN is usually too narrow, so it needn't be nearer the real one than the gap without."], "structure": {"origin_choice": 2, "cell": {"a": 9.995}, "sites": [["Pt", "16c", 0, 0, 0], ["As", "16d", 0.5, 0.5, 0.5], ["O", "8b", 0.375, 0.375, 0.375], ["O", "48f", 0.3411, 0.125, 0.125]], "relaxed_in": "r²SCAN", "starting_structure": "a guess, made by putting other elements into another crystal's structure, and relaxing or resizing it with learned potentials"}, "values": {"bulk_modulus_GPa": 208, "shear_modulus_GPa": 101, "young_modulus_GPa": 261, "poisson_ratio": 0.29, "elastically_stable": true, "elastic_constants_GPa": {"C11": 343, "C12": 141, "C44": 101}, "density_g_per_cm3": 8.67, "hydrostatic_bulk_modulus_GPa": 208, "bulk_modulus_bounds_GPa": [208, 208], "shear_modulus_bounds_GPa": [101, 101], "universal_anisotropy_index": 0.0, "bulk_over_shear_modulus": 2.07, "young_moduli_along_x_y_z_GPa": [261, 261, 261], "linear_compressibilities_along_x_y_z_per_TPa": [1.6, 1.6, 1.6], "longitudinal_sound_speed_km_per_s": 6.29, "transverse_sound_speed_km_per_s": 3.41, "mean_sound_speed_km_per_s": 3.81, "debye_temperature_K": 504, "minimum_lattice_thermal_conductivity_W_per_m_K": 1.4}, "ground_state": {"method": "r²SCAN", "program": "dft", "energy_above_hull_meV_per_atom": 286, "magnetic_order": "none"}, "run_times": {"this_property": ["r²SCAN relaxation in a fixed cell for the elastic constants, 2 runs (22 atoms, 4×4×4 k-mesh, 4 steps): 10 to 11 s each on 16 vCPUs (AMD EPYC).", "r²SCAN relaxation in a fixed cell for the elastic constants (22 atoms, 4×4×4 k-mesh, 1 step): 9 s on 4 vCPUs (AMD EPYC).", "Together these used 6.2 vCPU-minutes."]}}